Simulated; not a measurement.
{"formula": "MnTi5Se10", "space_group": "P-1", "property": "orbital make-up of the electronic states", "method": {"name": "r²SCAN, with Löwdin's projections of the states", "program": "our DFT code", "known_error": "In our tests on 61 crystals, our DFT code and VASP agreed within 0.05 eV on a centre and 1 point on a share nine times in ten, but another choice of orbitals often changes a share by 10 to 60% of itself, and typically moves a centre by 0.1 eV, or by 0.3 for an early metal's d and 0.7 for a metal's p."}, "notes": ["Our DFT code projects the states on free atoms' orbitals, made orthogonal by Löwdin's method, and our own script averages over energy, so counts and shares are approximate.", "A shell's centre is the mean energy of the middle 80% of its filled states, over all its element's atoms, and its marks are the means around their 10% and 90% points. Its count includes its share of the bonds, so a formally empty shell has one too.", "Energies are from the Fermi level, and states are counted down to −12 eV, or −17 for Ti 3d and Se 4p. A shell may have gaps between its marks, so its centre is a mean and needn't be a level. Weight in a distant band can pull a mark far out, and the centre too.", "Densities of states are of both spins, and are converged to about 5%, except beside narrow peaks and in dips. Those at the Fermi level are averaged over about 0.1 eV, so beside a steep edge they take in its tail.", "The rest of the states lies in shells that aren't named, such as most elements' outer s, or in no orbital, as between the atoms. Most metals' empty p shells aren't projected on, so their neighbours' counts and shares take in part of that weight.", "These states are calculated without spin–orbit coupling, which would split Se 4p.", "The remaining notes are on the crystal's structure and ground state.", "Without a U, r²SCAN can turn an insulating sulfide or selenide with moments into a metal, as r²SCAN did GaV₄S₈ in our tests, though most such metals had no gap in HSE06 either.", "r²SCAN can give a metal moments that are too large, or that the real one lacks, and can choose the wrong order."], "structure": {"cell": {"a": 6.216, "b": 7.227, "c": 8.784, "alpha": 108.16, "beta": 110.38, "gamma": 90.35}, "sites": [["Mn", "1a", 0, 0, 0], ["Ti", "1e", 0.5, 0.5, 0], ["Ti", "2i", 0.091, 0.6989, 0.2025], ["Ti", "2i", 0.3122, 0.1019, 0.5994], ["Se", "2i", 0.0167, 0.9512, 0.6938], ["Se", "2i", 0.1906, 0.4438, 0.7026], ["Se", "2i", 0.2173, 0.3555, 0.1025], ["Se", "2i", 0.3855, 0.8449, 0.1013], ["Se", "2i", 0.412, 0.7539, 0.4977]], "relaxed_in": "r²SCAN", "starting_structure": "a guess, made by putting other elements into another crystal's structure, and relaxing or resizing it with learned potentials"}, "values": {"filled_shells": {"Mn 3d": {"electrons_per_atom": 5.4, "centre_eV": -3.62, "lower_mark_eV": -5.1, "upper_mark_eV": -1.6}, "Ti 3d": {"electrons_per_atom": 2.7, "centre_eV": -3.03, "lower_mark_eV": null, "upper_mark_eV": -0.6}, "Se 4p": {"electrons_per_atom": 4.6, "centre_eV": -3.43, "lower_mark_eV": -5.3, "upper_mark_eV": -1.6}}, "states_at_the_fermi_level_per_eV_per_atom": 0.36, "mean_states_per_eV_per_atom_in_ranges_from_the_fermi_level": {"−1.5 to 0 eV": 0.27, "−0.3 to 0 eV": 0.34, "0 to 0.3 eV": 0.61, "0 to 1.5 eV": 1.04}, "shares_at_the_fermi_level_percent": {"Ti 3d": 80, "Se 4p": 13, "Mn 3d": 3, "the rest": 4}, "states_at_the_fermi_level_per_eV_per_atom_of_its_element": {"Mn 3d": 0.15, "Ti 3d": 0.92, "Se 4p": 0.075}}, "ground_state": {"method": "r²SCAN", "program": "our DFT code", "energy_above_hull_meV_per_atom": 3, "magnetic_order": "antiferromagnetic"}, "notes_on_the_results": {"notes": ["Part of Ti 3d lies far down, among the s bands, which pull its lower mark down to −7.2 eV, so that isn't given as a value.", "Within 1.5 eV of the Fermi level the density of states, per eV and atom and averaged over about 0.1 eV, is highest (1.72) at +1.20 eV. Within 1.5 eV of the Fermi level it is lowest (0.078) at −0.50 eV."]}, "run_times": {"this_property": ["Our DFT code, r²SCAN single point with density of states (32 atoms, 90 k-points, 495-point k-mesh for the density of states, spin-polarised): 5.5 min on 16 vCPUs (AMD EPYC)."]}}